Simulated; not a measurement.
{"material": "Fd-3m YRh₂(111) on Pnma TcP₃(100)", "family": "metals on semiconductors and insulators", "design": {"substrate": "TcP3", "film": "YRh2", "fit": 1}, "method": "One abrupt interface between two stoichiometric slabs in vacuum, at 0 K, with the film strained to the substrate. Indices are on the axes of each space group's standard setting. Each crystal was relaxed beforehand in r²SCAN+rVV10 in VASP. The learned potential PET-MAD ranked its faces and endings, and with D3 chose the arrangement, and but for magnetic metals and some other magnets set the film's thinning and inner displacements and each slab's far face, which DFT holds as they are. r²SCAN+rVV10 in our DFT code (PAW, 480 eV, dipole correction) relaxed up to 6 Å on each side of the interface, and the same atoms of each slab alone, for up to three pairs of endings. The values are those of the pair with the highest work of separation less the cost of its two cuts, which is the potential's less what the bare slabs gain in DFT. Band edges are those of the unstrained bulk crystals in HSE06, plus any spin–orbit shift from r²SCAN in VASP, lined up by the atoms' potentials in each slab's middle, and followed to the interface along any field there.", "check_against_measurements": {"summary": "The barriers were compared with published measurements on 249 pairs, whatever face was measured and with a pair's two barriers related by its measured gap, and were 0.45 eV off for electrons and 0.53 for holes (root mean square), with the largest misses on wide gaps. Their differences between two substrates under one metal beat predicting none, though for electrons only narrowly without the gaps of over 5 eV, but those between two metals on one substrate didn't: they were 0.44 eV off against 0.38, though 70% of those measured at 0.2 eV or more had the right sign. The works were compared with those of 62 pairs, mostly from liquid drops on ceramics or glass and then raised by 28% (the median by which the solid metals' calculated surface energies exceed their liquids' measured surface tensions), and were 0.76 J/m² too high on average, most of all on nitrides, SiC and diamond, and their differences were worse than predicting none (1.04 against 0.54 J/m²). The dipole is unchecked. Where two metals' barriers were calculated to differ by 0.65 eV or more, the measured difference was typically a third of that, so a ranking of metals is the calculation's, and may not hold in real contacts. The 25 electron barriers that were calculated at 0.6 eV or less, with 1.5 eV or more for holes, were 0.5 eV too low on average. About a fifth of the library was added after this comparison: most of its magnets, ordered alloys and semimetals, every crystal of over 24 atoms, and those with Pr, Nd or a noble gas. Eleven electron barriers with those metals, seven of them Cr's, were then 0.77 eV off, or 0.43 without Cr on BN, which was 2.2 eV too low. Three more were stopped unfinished.", "properties": {"electron barrier": {"bar": "missed, with an error in a change of substrate of 0.63 eV, against a bar of 0.40 and 1.31 for predicting no change", "least_change_taken_as_resolved": "0.65 eV"}, "hole barrier": {"bar": "missed, with an error in a change of substrate of 0.80 eV, against a bar of 0.40 and 1.71 for predicting no change", "least_change_taken_as_resolved": "0.8 eV"}}, "failed": {"a barrier's change between two metals on one substrate": "an error of 0.44 eV, against a bar of 0.40 and 0.38 for predicting no change", "work of separation": "an error in a change of 1.04 J/m², against a bar of 0.45 and 0.54 for predicting no change"}}, "known_limit": "Against measurements of liquid metals on crystals with a gap, this method's works of separation did worse than predicting no change. They are those of ideal, clean faces, and can be many times the measured ones, above all on diamond, SiC and nitrides.", "warnings": ["Nothing tests how far the two crystals would react in time, or whether this interface could be grown. Other faces, endings or oxygen contents can give very different values."], "substrate": {"formula": "TcP3", "space_group": "Pnma", "lattice_lengths_A": [15.343, 3.106, 5.129], "face": "(100)", "cells_in_the_ending": 1, "outer_planes_before_relaxing": "P, Tc at 0.9 Å, P at 1.4 Å, P at 3.0 Å", "on_the_relaxed_bare_face": "each element's outermost atom lies at a depth of 0.0 Å for P and 1.0 Å for Tc", "hse06_gap_eV": 0.95, "r2scan_rvv10_gap_without_spin_orbit_coupling_eV": 0.52, "spin_orbit_coupling_included": true, "bare_ionisation_energy_eV": 5.55, "bare_electron_affinity_eV": 4.6}, "film": {"formula": "YRh2", "space_group": "Fd-3m", "lattice_lengths_A": [7.482, 7.482, 7.482], "face": "(111)", "cells_in_the_ending": 1, "outer_planes_before_relaxing": "Y, Rh at 0.5 Å, Y at 1.1 Å, Rh₃ at 2.7 Å", "on_the_relaxed_bare_face": "each element's outermost atom lies at a depth of 0.0 Å for Y and 0.5 Å for Rh", "note": "The lattice lengths are the unstrained crystal's, and the bare levels the strained film's.", "bare_work_function_eV": 3.64}, "fit": "2 cells of YRh₂(111) on 3 of TcP₃(100), with [10-1] along [001], in 47.8 Å² and 108 atoms; the film is strained by +1.7% and −3.0% in the plane and +0.8% along its normal", "values": {"electron_barrier_eV": 0.33, "hole_barrier_eV": 0.62, "work_of_separation_J_per_m2": 3.14, "shortest_distance_across_A": 2.39, "interface_dipole_eV": -1.28}, "standard_errors": {"work_of_separation_J_per_m2": 0.09, "electron_barrier_eV": 0.03, "hole_barrier_eV": 0.03, "interface_dipole_eV": 0.16, "shortest_distance_across_A": 0.07}, "definitions": {"electron_barrier_eV": "The substrate's conduction edge less the Fermi level.", "hole_barrier_eV": "The Fermi level less the substrate's valence edge.", "work_of_separation_J_per_m2": "The energy to part the interface into two relaxed slabs, with the film still strained.", "shortest_distance_across_A": "The shortest distance between an atom of the substrate and one of the film.", "interface_dipole_eV": "How far joining raises the film's levels against the substrate's, from where a common vacuum level puts them.", "standard_errors": "Rough allowances for tied endings, a field in a slab, charge in r²SCAN's bands or a semimetal's gap on the k-mesh. They aren't statistical, and leave out the method's own error."}, "search": ["the learned potential PET-MAD, with D3's dispersion, relaxed 30 placings of 3 pairs of endings, and has a work of separation of 3.45 J/m² for this one", "TcP₃ ends, before relaxing and in one cell of its face, in P, Tc at 0.9 Å, P at 1.4 Å, P at 3.0 Å", "YRh₂ ends, before relaxing and in one cell of its face, in Y, Rh at 0.5 Å, Y at 1.1 Å, Rh₃ at 2.7 Å"], "other_endings": ["in the same DFT with YRh₂ ending in Rh, Y at 0.5 Å, Rh₃ at 2.2 Å, which ranks 0.07 J/m² behind: electron barrier 0.38 eV, hole barrier 0.57 eV, dipole −1.61 eV and work of separation 2.97 J/m², with a bare work function of 3.38 eV for YRh₂ and Rh–P nearest across (its joined cell's furthest atom, of Y, moved 0.36 Å)", "in the same DFT with YRh₂ ending in Y, Rh₃ at 1.6 Å, which ranks 0.27 J/m² behind: electron barrier 0.39 eV, hole barrier 0.56 eV, dipole −2.55 eV and work of separation 2.77 J/m², with a bare work function of 2.43 eV for YRh₂ and Rh–P nearest across (its joined cell's furthest atom, of P, moved 2.15 Å; less sure, for a rearranged joined cell)", "another pair of endings ties with the first, in this ranking or in the potential's alone, so its values could have come first"], "bonding": "shortest distance across 2.39 Å (Rh–P, the film's atom first); contacts within 1.17 times their covalent radii and 0.7 Å of both atoms' shortest: Rh–P 6.3 per nm² at 2.39–2.52 Å, Y–P 14.6 per nm² at 2.66–3.06 Å, Rh–Tc 4.2 per nm² at 2.91–3.21 Å, Y–Tc 8.4 per nm² at 2.94–3.50 Å", "structure": {"cell_A": [[0.0, 5.129, 0.0], [-9.317, 0.0, 0.0], [0.0, 0.0, 48.0]], "symbols": "P Tc P P P P Tc P P Tc P P P P Tc P P Tc P P P P Tc P P Tc P P P P Tc P P Tc P P P P Tc P P Tc P P P P Tc P P Tc P P P P Tc P P Tc P P P P Tc P P Tc P P P P Tc P Rh Rh Rh Y Rh Y Rh Rh Rh Y Rh Y Rh Rh Rh Y Rh Y Rh Rh Rh Y Rh Y Rh Rh Rh Y Rh Y Rh Rh Rh Y Rh Y", "substrate_atoms": 72, "positions_from_the_learned_potential_A": [[-3.89, 2.45, 6.94], [-5.44, 0.88, 7.84], [-3.89, 4.25, 8.16], [-5.44, 1.86, 9.83], [-3.88, 3.37, 10.2], [-5.43, 0.92, 11.83], [-3.88, 4.36, 12.32], [-5.43, 2.68, 13.18], [-3.88, 0.11, 14.51], [-5.43, 1.8, 15.38], [-3.88, 3.48, 15.87], [-5.43, 0.75, 17.49], [-3.88, 4.38, 17.88], [-5.43, 1.64, 19.5], [-3.88, 3.33, 19.99], [-5.43, 5.02, 20.86], [-3.88, 2.45, 22.19], [-5.43, 0.77, 23.05], [-3.88, 4.2, 23.53], [-5.44, 1.77, 25.2], [-3.86, 3.29, 25.55], [-5.44, 0.67, 27.12], [-3.66, 4.27, 27.56], [-5.41, 2.84, 28.42], [-0.79, 2.45, 6.94], [-2.34, 0.88, 7.84], [-0.79, 4.25, 8.16], [-2.33, 1.86, 9.83], [-0.78, 3.37, 10.2], [-2.33, 0.92, 11.83], [-0.78, 4.36, 12.32], [-2.33, 2.68, 13.18], [-0.78, 0.11, 14.51], [-2.33, 1.8, 15.38], [-0.78, 3.48, 15.87], [-2.33, 0.75, 17.49], [-0.78, 4.38, 17.88], [-2.33, 1.64, 19.5], [-0.78, 3.33, 19.99], [-2.33, 5.02, 20.86], [-0.78, 2.45, 22.19], [-2.33, 0.77, 23.05], [-0.78, 4.21, 23.54], [-2.31, 1.78, 25.13], [-0.78, 3.29, 25.54], [-2.26, 0.83, 27.11], [-0.75, 4.26, 27.6], [-2.38, 2.55, 28.39], [-7.0, 2.45, 6.94], [-8.55, 0.88, 7.84], [-7.0, 4.25, 8.16], [-8.54, 1.86, 9.83], [-6.99, 3.37, 10.2], [-8.54, 0.92, 11.83], [-6.99, 4.36, 12.32], [-8.54, 2.68, 13.18], [-6.99, 0.11, 14.51], [-8.54, 1.8, 15.38], [-6.99, 3.48, 15.87], [-8.54, 0.75, 17.49], [-6.99, 4.38, 17.88], [-8.54, 1.64, 19.5], [-6.99, 3.33, 19.99], [-8.54, 5.02, 20.86], [-6.99, 2.45, 22.19], [-8.54, 0.77, 23.05], [-6.98, 4.21, 23.56], [-8.55, 1.8, 25.1], [-7.0, 3.29, 25.59], [-8.59, 0.79, 27.02], [-7.22, 4.24, 27.66], [-8.47, 2.42, 28.36], [-7.87, 4.39, 41.06], [-7.87, 1.82, 41.06], [-5.51, 3.1, 41.06], [-5.54, 0.54, 39.86], [-7.06, 3.11, 38.97], [-8.61, 0.54, 38.51], [-6.25, 1.81, 36.86], [-6.24, 4.4, 36.86], [-8.6, 3.11, 36.85], [-8.57, 0.54, 35.22], [-5.47, 0.53, 34.61], [-6.97, 3.11, 34.18], [-4.67, 4.36, 32.43], [-4.61, 1.8, 32.47], [-6.98, 0.56, 32.41], [-6.96, 3.06, 30.95], [-3.85, 3.04, 30.18], [-5.45, 0.43, 29.88], [-3.22, 1.82, 41.06], [-3.21, 4.38, 41.06], [-0.86, 0.54, 41.06], [-0.88, 3.1, 39.86], [-2.4, 0.54, 38.97], [-3.95, 3.1, 38.51], [-1.59, 4.37, 36.86], [-1.59, 1.83, 36.86], [-3.95, 0.54, 36.85], [-3.92, 3.11, 35.22], [-0.79, 3.11, 34.66], [-2.33, 0.55, 34.18], [-9.29, 1.83, 32.54], [-9.25, 4.46, 32.59], [-2.36, 3.15, 32.56], [-2.38, 0.61, 30.88], [-8.53, 0.66, 30.06], [-0.72, 3.25, 30.35]], "relaxed_positions_A": [[-3.89, 2.45, 6.94], [-5.44, 0.88, 7.84], [-3.89, 4.25, 8.16], [-5.44, 1.86, 9.83], [-3.88, 3.37, 10.2], [-5.43, 0.92, 11.83], [-3.88, 4.36, 12.32], [-5.43, 2.68, 13.18], [-3.88, 0.11, 14.51], [-5.43, 1.8, 15.38], [-3.88, 3.48, 15.87], [-5.43, 0.75, 17.49], [-3.88, 4.38, 17.88], [-5.43, 1.64, 19.5], [-3.88, 3.33, 19.99], [-5.43, 5.02, 20.86], [-3.88, 2.45, 22.19], [-5.43, 0.77, 23.05], [-3.89, 4.21, 23.55], [-5.44, 1.76, 25.22], [-3.87, 3.29, 25.57], [-5.45, 0.69, 27.15], [-3.61, 4.29, 27.61], [-5.42, 2.93, 28.48], [-0.79, 2.45, 6.94], [-2.34, 0.88, 7.84], [-0.79, 4.25, 8.16], [-2.33, 1.86, 9.83], [-0.78, 3.37, 10.2], [-2.33, 0.92, 11.83], [-0.78, 4.36, 12.32], [-2.33, 2.68, 13.18], [-0.78, 0.11, 14.51], [-2.33, 1.8, 15.38], [-0.78, 3.48, 15.87], [-2.33, 0.75, 17.49], [-0.78, 4.38, 17.88], [-2.33, 1.64, 19.5], [-0.78, 3.33, 19.99], [-2.33, 5.02, 20.86], [-0.78, 2.45, 22.19], [-2.33, 0.77, 23.05], [-0.78, 4.22, 23.55], [-2.31, 1.8, 25.13], [-0.78, 3.31, 25.55], [-2.24, 0.87, 27.12], [-0.75, 4.29, 27.65], [-2.36, 2.57, 28.44], [-7.0, 2.45, 6.94], [-8.55, 0.88, 7.84], [-7.0, 4.25, 8.16], [-8.54, 1.86, 9.83], [-6.99, 3.37, 10.2], [-8.54, 0.92, 11.83], [-6.99, 4.36, 12.32], [-8.54, 2.68, 13.18], [-6.99, 0.11, 14.51], [-8.54, 1.8, 15.38], [-6.99, 3.48, 15.87], [-8.54, 0.75, 17.49], [-6.99, 4.38, 17.88], [-8.54, 1.64, 19.5], [-6.99, 3.33, 19.99], [-8.54, 5.02, 20.86], [-6.99, 2.45, 22.19], [-8.54, 0.77, 23.05], [-6.98, 4.21, 23.57], [-8.55, 1.81, 25.11], [-7.0, 3.29, 25.6], [-8.62, 0.85, 27.05], [-7.28, 4.28, 27.68], [-8.49, 2.45, 28.42], [-7.87, 4.43, 41.13], [-7.87, 1.86, 41.12], [-5.51, 3.15, 41.13], [-5.53, 0.58, 39.93], [-7.05, 3.15, 39.03], [-8.6, 0.58, 38.58], [-6.24, 1.85, 36.93], [-6.24, 4.45, 36.93], [-8.6, 3.15, 36.92], [-8.57, 0.59, 35.29], [-5.45, 0.57, 34.7], [-6.95, 3.15, 34.23], [-4.67, 4.43, 32.5], [-4.62, 1.86, 32.53], [-6.97, 0.61, 32.5], [-6.95, 3.13, 30.97], [-3.85, 3.11, 30.26], [-5.46, 0.51, 29.86], [-3.21, 1.87, 41.13], [-3.21, 4.43, 41.12], [-0.85, 0.58, 41.13], [-0.87, 3.15, 39.93], [-2.4, 0.59, 39.03], [-3.94, 3.15, 38.58], [-1.58, 4.42, 36.93], [-1.58, 1.88, 36.93], [-3.94, 0.59, 36.92], [-3.91, 3.15, 35.29], [-0.8, 3.16, 34.76], [-2.33, 0.6, 34.24], [-9.28, 1.89, 32.63], [-9.25, 4.49, 32.68], [-2.36, 3.2, 32.64], [-2.4, 0.66, 30.95], [-8.57, 0.67, 30.2], [-0.72, 3.29, 30.41]], "largest_force_eV_per_A": 0.03}, "run_times": ["structure search with the learned potential PET-MAD and D3 (108 atoms): 191 s on 16 vCPUs (AMD EPYC).", "r²SCAN+rVV10 potentials and edges of a bulk crystal in our DFT code (16 atoms): 4 s on 16 vCPUs (AMD EPYC).", "HSE06 band edges of a bulk crystal in our DFT code (16 atoms): 11 s on 16 vCPUs (AMD EPYC).", "r²SCAN+rVV10 relaxation of a slab in our DFT code, 5 runs (36 to 108 atoms): 62 to 507 s each on 16 vCPUs (AMD EPYC, Intel Xeon).", "r²SCAN+rVV10 single point of a slab in our DFT code, 5 runs (36 to 108 atoms): 19 to 241 s each on 16 vCPUs (AMD EPYC, Intel Xeon).", "r²SCAN+rVV10 relaxation of a slab in our DFT code, 2 runs (36 atoms): 141 to 193 s each on 16 vCPUs (AMD EPYC).", "r²SCAN+rVV10 single point of a slab in our DFT code, 2 runs (36 atoms): 105 to 107 s each on 16 vCPUs (AMD EPYC)."]}